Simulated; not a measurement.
{"material": "Fm-3m Pb(100) on P4₂/mmc PtS(101)", "family": "metals on semiconductors and insulators", "design": {"substrate": "PtS", "film": "Pb", "fit": 1}, "method": "One abrupt interface between two stoichiometric slabs in vacuum, at 0 K, with the film strained to the substrate. Each crystal was relaxed beforehand in r²SCAN+rVV10 in VASP. The learned potential PET-MAD ranked its faces and endings, and with D3 chose the arrangement, and but for a ferromagnet set the film's thinning and inner displacements and each slab's far face, which DFT holds as they are. r²SCAN+rVV10 in our DFT code (PAW, 480 eV, dipole correction) relaxed up to 6 Å on each side of the interface, and the same atoms of each slab alone, for up to three pairs of endings. The values are those of the pair with the highest work of separation less what its two cuts cost in the potential. Band edges are those of the unstrained bulk crystals in HSE06, plus any spin–orbit shift from r²SCAN in VASP, lined up by the atoms' potentials in each slab's middle, and followed to the interface along any field there.", "check_against_measurements": {"summary": "The barriers were compared with published measurements on 249 pairs, whatever face was measured and with a pair's two barriers related by its measured gap, and were 0.45 eV off for electrons and 0.53 for holes (root mean square), with the largest misses on wide gaps. Their differences between two substrates under one metal beat predicting none, though for electrons only narrowly without the gaps of over 5 eV, but those between two metals on one substrate didn't: they were 0.44 eV off against 0.38, though 70% of those measured at 0.2 eV or more had the right sign. The works were compared with those of 62 pairs, mostly from liquid drops on ceramics or glass and then raised by 28% (the median by which the solid metals' calculated surface energies exceed their liquids' measured surface tensions), and were 0.76 J/m² too high on average, most of all on nitrides, SiC and diamond, and their differences were worse than predicting none (1.04 against 0.54 J/m²). The dipole is unchecked. Where two metals' barriers were calculated to differ by 0.65 eV or more, the measured difference was typically a third of that, so a ranking of metals is the calculation's, and may not hold in real contacts. The 25 electron barriers that were calculated at 0.6 eV or less, with 1.5 eV or more for holes, were 0.5 eV too low on average. About a fifth of the library was added after this comparison: most of its magnets, ordered alloys and semimetals, every crystal of over 24 atoms, and those with Pr, Nd or a noble gas. Eleven electron barriers with those metals, seven of them Cr's, were then 0.77 eV off, or 0.43 without Cr on BN, which was 2.2 eV too low. Three more were stopped unfinished.", "properties": {"electron barrier": {"bar": "missed, with an error in a change of substrate of 0.63 eV, against a bar of 0.40 and 1.31 for predicting no change", "least_change_taken_as_resolved": "0.65 eV"}, "hole barrier": {"bar": "missed, with an error in a change of substrate of 0.80 eV, against a bar of 0.40 and 1.71 for predicting no change", "least_change_taken_as_resolved": "0.8 eV"}}, "failed": {"a barrier's change between two metals on one substrate": "an error of 0.44 eV, against a bar of 0.40 and 0.38 for predicting no change", "work of separation": "an error in a change of 1.04 J/m², against a bar of 0.45 and 0.54 for predicting no change"}}, "known_limit": "Against measurements of liquid metals on crystals with a gap, this method's works of separation did worse than predicting no change. They are those of ideal, clean faces, and can be many times the measured ones, above all on diamond, SiC and nitrides.", "warnings": ["Nothing tests whether the two crystals would react, or whether this interface could be grown. Other faces, endings or oxygen contents can give very different values."], "substrate": {"formula": "PtS", "space_group": "P4_2/mmc", "lattice_lengths_A": [3.476, 3.476, 6.121], "face": "(101)", "cells_in_the_ending": 1, "outer_planes_before_relaxing": "S, Pt₂ at 0.8 Å, S at 1.5 Å", "hse06_gap_eV": 1.57, "spin_orbit_coupling_included": true, "bare_ionisation_energy_eV": 6.04, "bare_electron_affinity_eV": 4.47}, "film": {"formula": "Pb", "space_group": "Fm-3m", "lattice_lengths_A": [4.963, 4.963, 4.963], "face": "(100)", "cells_in_the_ending": 1, "outer_planes_before_relaxing": "Pb, Pb at 2.5 Å", "bare_work_function_eV": 3.88}, "fit": "2 cells of Pb(100) on 1 of PtS(101), with [011] along [010], in 24.5 Å² and 42 atoms; the film is strained by +0.3% and −0.9% in the plane and +0.7% along its normal", "values": {"electron_barrier_eV": 0.81, "hole_barrier_eV": 0.75, "work_of_separation_J_per_m2": 1.45, "shortest_distance_across_A": 2.84, "interface_dipole_eV": -1.41}, "standard_errors": {}, "definitions": {"electron_barrier_eV": "The substrate's conduction edge less the Fermi level.", "hole_barrier_eV": "The Fermi level less the substrate's valence edge.", "work_of_separation_J_per_m2": "The energy to part the interface into two relaxed slabs, with the film still strained.", "shortest_distance_across_A": "The shortest distance between an atom of the substrate and one of the film.", "interface_dipole_eV": "How far joining raises the film's levels against the substrate's, from where a common vacuum level puts them."}, "search": ["the learned potential PET-MAD, with D3's dispersion, relaxed 32 placings, and has a work of separation of 1.68 J/m² for this one", "PtS ends, before relaxing and in one cell of its face, in S, Pt₂ at 0.8 Å, S at 1.5 Å"], "other_endings": [], "bonding": "shortest distance across 2.84 Å (Pb–Pt, the film's atom first); contacts within 1.17 times their covalent radii and 0.7 Å of both atoms' shortest: Pb–Pt 12.3 per nm² at 2.84–3.17 Å", "structure": {"cell_A": [[3.476, 0.0, 0.0], [0.0, 7.04, 0.0], [0.0, 0.0, 48.0]], "symbols": "S Pt Pt S S Pt Pt S S Pt Pt S S Pt Pt S S Pt Pt S S Pt Pt S S Pt Pt S S Pt Pt S Pb Pb Pb Pb Pb Pb Pb Pb Pb Pb", "substrate_atoms": 32, "positions_from_the_learned_potential_A": [[3.48, 3.45, 6.73], [1.74, 2.14, 7.52], [0.0, 5.55, 7.54], [0.0, 0.76, 8.19], [0.0, 5.12, 9.74], [1.74, 3.78, 10.46], [0.0, 0.27, 10.46], [0.0, 2.45, 11.22], [0.0, 6.83, 12.72], [1.74, 5.5, 13.48], [0.0, 1.98, 13.48], [0.0, 4.16, 14.23], [0.0, 1.5, 15.74], [1.74, 0.17, 16.5], [0.0, 3.69, 16.5], [0.0, 5.88, 17.26], [0.0, 3.22, 18.77], [1.74, 1.89, 19.52], [0.0, 5.41, 19.52], [0.0, 0.56, 20.28], [0.0, 4.94, 21.79], [1.74, 3.61, 22.55], [0.0, 0.09, 22.55], [0.0, 2.28, 23.3], [0.0, 6.65, 24.81], [1.74, 5.32, 25.57], [0.0, 1.8, 25.56], [0.0, 3.98, 26.32], [0.01, 1.25, 27.8], [1.74, 6.92, 28.48], [0.01, 3.4, 28.66], [0.01, 5.59, 29.3], [1.73, 6.44, 41.27], [3.47, 4.67, 38.89], [1.73, 6.44, 36.31], [3.47, 4.58, 33.81], [1.73, 6.54, 31.6], [1.73, 2.92, 41.27], [3.47, 1.15, 38.89], [1.73, 2.92, 36.31], [3.47, 1.2, 33.96], [1.74, 2.76, 30.78]], "relaxed_positions_A": [[3.48, 3.45, 6.73], [1.74, 2.14, 7.52], [0.0, 5.55, 7.54], [0.0, 0.76, 8.19], [0.0, 5.12, 9.74], [1.74, 3.78, 10.46], [0.0, 0.27, 10.46], [0.0, 2.45, 11.22], [0.0, 6.83, 12.72], [1.74, 5.5, 13.48], [0.0, 1.98, 13.48], [0.0, 4.16, 14.23], [0.0, 1.5, 15.74], [1.74, 0.17, 16.5], [0.0, 3.69, 16.5], [0.0, 5.88, 17.26], [0.0, 3.22, 18.77], [1.74, 1.89, 19.52], [0.0, 5.41, 19.52], [0.0, 0.56, 20.28], [0.0, 4.94, 21.79], [1.74, 3.61, 22.55], [0.0, 0.09, 22.55], [0.0, 2.28, 23.3], [0.0, 6.64, 24.81], [1.74, 5.3, 25.55], [0.0, 1.78, 25.57], [0.0, 3.97, 26.31], [0.0, 1.24, 27.82], [1.74, 6.89, 28.46], [0.0, 3.39, 28.69], [0.0, 5.58, 29.33], [1.73, 6.5, 41.3], [3.47, 4.73, 38.92], [1.73, 6.5, 36.34], [3.47, 4.66, 33.77], [1.73, 6.63, 31.62], [1.73, 2.98, 41.3], [3.47, 1.21, 38.92], [1.73, 2.98, 36.34], [3.47, 1.29, 33.97], [1.74, 2.8, 30.86]], "largest_force_eV_per_A": 0.021}, "run_times": ["structure search with the learned potential PET-MAD and D3 (42 atoms): 100 s on 16 vCPUs (AMD EPYC).", "r²SCAN+rVV10 potentials and edges of a bulk crystal in our DFT code (4 atoms): 8 s on 16 vCPUs (Intel Xeon).", "HSE06 band edges of a bulk crystal in our DFT code (4 atoms): 8 s on 16 vCPUs (Intel Xeon).", "r²SCAN+rVV10 relaxation of a slab in our DFT code, 3 runs (10 to 42 atoms): 16 to 71 s each on 16 vCPUs (AMD EPYC).", "r²SCAN+rVV10 single point of a slab in our DFT code, 3 runs (10 to 42 atoms): 6 to 75 s each on 16 vCPUs (AMD EPYC)."]}